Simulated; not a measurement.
{"subject": "Diffusion of the Si vacancy along the coincidence interface of Si-terminated NiSi2(111) with Ti-terminated TiN(111)", "series": ["Vacancies, alone or with a guest, diffusing along the coincidence interface of Si-terminated NiSi2(111) with Ti-terminated TiN(111), in which the moving element changes", "Diffusion of the Si vacancy along interfaces of NiSi2 (fluorite), in which the liner or cap changes"], "method": "Plane-wave PAW r²SCAN, at a cutoff of 510 eV, with no spin–orbit coupling, zero-point energy, tunnelling or entropy. The periodic cell has 189 sites and one defect, 10.1 Å from its images. Its size is fixed, as are the atoms at its second interface, 16.0 Å away through the NiSi2 and 9.5 Å on the other side. The perfect crystal's cell has 96 sites, and meshes that are about as dense. A learned potential proposed the defect's forms and the hops between them, some of several atoms at once, from 4.5 Å into the NiSi2, where heights are negative, to 1.0 Å beyond the interface. An optimiser of ours then relaxed on r²SCAN's forces the forms that might be lowest, and the forms and saddles of the lowest routes, aiming at 0.03 eV/Å, on 4 k-points and with a Gaussian smearing of 0.25 eV. Those runs had no spin. Each relaxed hop was traced from end to end, in steps that move no atom by more than about 1 Å, so a short one may have no points but its ends and its top. No frequencies were calculated. Each energy is a single point on 27 k-points, with a search for lower electronic states, extrapolated from a smearing of 0.15 eV. There the program solves a few k-points and interpolates to the rest, and the search's trials take a coarser mesh. The other methods are such single points on r²SCAN's deciding structures, on 27 k-points, scaled to their own volume of NiSi2: PBEsol (480 eV, lengths × 1.0007) and RPBE (480 eV, lengths × 1.0174). Lengths, charges and moments are r²SCAN's. A route is a chain of hops that carries the defect on without end, at least partly along the named direction, and its migration barrier is its highest point over that defect's lowest form. Either element could hop into the vacancy, making antisites near it (up to three in the search's starts), so the defect is any such group that lacks one Si atom, and it travels whole. Routes that need a second vacancy are left out. The clean interface has the crystal's composition, and a strongly bound defect may mean that a real one doesn't. Each migration barrier counts from the lowest state in its own cell, so where the interface binds the mover it can have a higher one than the crystal and still carry more.", "known_errors": "In random cases without a gap, a second search, twice as hard and on another potential, changed the easiest direction's value by 0.03 eV on average (2% of the mean value), and by over 0.1 eV in 4 of 32, and the other direction's by 0.02 eV on average (1% of the mean value), and by over 0.1 eV in 3 of 32. In tests, mostly of metals' grain boundaries, a new search in a cell of about twice the area changed the easiest direction's value by 0.15 eV on average (8% of the mean value), and by over 0.1 eV in 7 of 12, and the other direction's by 0.13 eV on average (6% of the mean value), and by over 0.1 eV in 3 of 11. One ordered boundary or interface at 0 K isn't a real one, which is more disordered and has many routes. ", "lab_check": "This sort missed its lab check, of activation energies along wires' interfaces. Differences between liners or caps were off by 0.39 eV, or 128% of their measured size. Real liners and caps are often amorphous, and ours are crystals.", "clean_interface": {"method": "r²SCAN", "surface_cells_of_wire_and_partner": [7, 12], "angle_between_their_shortest_lattice_vectors_deg": 10.9, "wire_strain_percent": 0, "partner_principal_strains_percent": [-2.8, -2.8], "wire_thickness_A": 16.0, "partner_thickness_A": 9.5, "wire_atoms_in_a_full_layer": 21, "wire_atoms_added_at_the_interface": 0, "wires_outer_layers": [{"atoms": 21, "spacing_from_the_partners_first_layer_A": 2.79}], "pairs_across_the_interface": {"Ni-N": {"shortest_A": 3.99}, "Ni-Ti": {"shortest_A": 2.99, "within_3.41_A": {"pairs_per_nm2": 13.7, "mean_A": 3.09}}, "Si-N": {"shortest_A": 3.36}, "Si-Ti": {"shortest_A": 2.43, "within_3.25_A": {"pairs_per_nm2": 27.3, "mean_A": 2.75}}}, "a_layer_of_the_wire": "It has 3 planes, over which its values are means. The outermost plane is 2.09 Å from the partner's first layer.", "work_of_separation_J_m2": 3.46, "work_of_adhesion_against_a_perfect_face_J_m2": 3.46, "work_of_parting_one_layer_within_the_wire_J_m2": 2.17, "found_by": "learned potentials' searches over translations and the number of the wire's formula units, with the lowest forms relaxed in r²SCAN. The orientation and termination were chosen, and the interface was kept sharp."}, "in_the_perfect_crystal": [{"defect": "the Si vacancy", "searched": {"PET-MAD": {"starts": 70, "forms": 37, "paths": 24}, "r²SCAN": {"forms": 8, "paths": 1, "further_tops_looked_at": 1}}, "forms": [{"form": "A", "emptiest_Si_site_before_it_was_emptied": {"neighbours_A": {"Ni": [2.33, 2.33, 2.33, 2.33], "Si": [2.69, 2.69, 2.69, 2.69, 2.69, 2.69]}, "next_atom_beyond_those_A": 3.81, "Voronoi_volume_A3": 14.0}, "nearest_atom_to_that_site_now_A": 2.43, "over_the_lowest_form_eV": {"r²SCAN": 0.0}}, {"form": "B", "antisites": ["Ni on Si, 2.3 Å from the empty site"], "element_of_the_empty_site": "Ni", "emptiest_Ni_site_before_it_was_emptied": {"neighbours_A": {"Si": [2.33, 2.33, 2.33, 2.33, 2.33, 2.33, 2.33, 2.33]}, "next_atom_beyond_those_A": 3.81, "Voronoi_volume_A3": 11.0}, "nearest_atom_to_that_site_now_A": 2.1, "over_the_lowest_form_eV": {"r²SCAN": 0.95}}, {"form": "C", "antisites": ["Ni on Si, 4.7 Å from the empty site", "Si on Ni, 2.3 Å from the empty site"], "element_of_the_empty_site": "Si", "emptiest_Si_site_before_it_was_emptied": {"neighbours_A": {"Ni": [2.33, 2.33, 2.33, 2.33], "Si": [2.69, 2.69, 2.69, 2.69, 2.69, 2.69]}, "next_atom_beyond_those_A": 3.81, "Voronoi_volume_A3": 14.0}, "nearest_atom_to_that_site_now_A": 2.1, "over_the_lowest_form_eV": {"r²SCAN": 1.11}}, {"form": "D", "antisites": ["Ni on Si, 3.8 Å from the empty site", "Si on Ni, 2.3 Å from the empty site"], "element_of_the_empty_site": "Si", "emptiest_Si_site_before_it_was_emptied": {"neighbours_A": {"Ni": [2.33, 2.33, 2.33, 2.33], "Si": [2.69, 2.69, 2.69, 2.69, 2.69, 2.69]}, "next_atom_beyond_those_A": 3.81, "Voronoi_volume_A3": 14.0}, "nearest_atom_to_that_site_now_A": 2.18, "over_the_lowest_form_eV": {"r²SCAN": 1.43}}, {"form": "E", "antisites": ["Ni on Si, 4.5 Å from the empty site"], "element_of_the_empty_site": "Ni", "emptiest_Ni_site_before_it_was_emptied": {"neighbours_A": {"Si": [2.33, 2.33, 2.33, 2.33, 2.33, 2.33, 2.33, 2.33]}, "next_atom_beyond_those_A": 3.81, "Voronoi_volume_A3": 11.0}, "nearest_atom_to_that_site_now_A": 2.18, "over_the_lowest_form_eV": {"r²SCAN": 1.55}}, {"form": "F", "antisites": ["Ni on Si, 2.7 Å from the empty site", "Si on Ni, 2.3 Å from the empty site"], "element_of_the_empty_site": "Si", "emptiest_Si_site_before_it_was_emptied": {"neighbours_A": {"Ni": [2.33, 2.33, 2.33, 2.33], "Si": [2.69, 2.69, 2.69, 2.69, 2.69, 2.69]}, "next_atom_beyond_those_A": 3.81, "Voronoi_volume_A3": 14.0}, "nearest_atom_to_that_site_now_A": 1.91, "over_the_lowest_form_eV": {"r²SCAN": 1.82}}, {"form": "G", "antisites": ["Ni on Si, 4.7 Å from the empty site", "Si on Ni, 2.3 Å from the empty site"], "element_of_the_empty_site": "Si", "emptiest_Si_site_before_it_was_emptied": {"neighbours_A": {"Ni": [2.33, 2.33, 2.33, 2.33], "Si": [2.69, 2.69, 2.69, 2.69, 2.69, 2.69]}, "next_atom_beyond_those_A": 3.81, "Voronoi_volume_A3": 14.0}, "nearest_atom_to_that_site_now_A": 2.2, "over_the_lowest_form_eV": {"r²SCAN": 1.86}}, {"form": "H", "antisites": ["Ni on Si, 4.7 Å from the empty site", "Si on Ni, 4.5 Å from the empty site"], "element_of_the_empty_site": "Si", "emptiest_Si_site_before_it_was_emptied": {"neighbours_A": {"Ni": [2.33, 2.33, 2.33, 2.33], "Si": [2.69, 2.69, 2.69, 2.69, 2.69, 2.69]}, "next_atom_beyond_those_A": 3.81, "Voronoi_volume_A3": 14.0}, "nearest_atom_to_that_site_now_A": 2.42, "over_the_lowest_form_eV": {"r²SCAN": 1.96}}], "main_hops": [{"hop": 1, "between_forms": ["A", "A"], "atoms_that_move_A": [["Si", 2.5]], "Si_at_the_top": {"neighbours_A": {"Ni": [2.12, 2.12]}, "next_atom_beyond_those_A": 2.82, "Voronoi_volume_A3": 17.5, "Bader_charge_e": 0.7}, "top_over_its_two_ends_eV": {"r²SCAN": [1.38, 1.38]}, "top_over_the_lowest_form_eV": {"r²SCAN": 1.38}}], "lowest_route_in_any_direction": {"hops_in_a_repeat": 2, "repeat_A": 3.8, "highest_hop": 1, "migration_barrier_eV": {"r²SCAN": 1.38, "PBEsol": 1.25, "RPBE": 1.2}}}], "at_the_interface": [{"defect": "the Si vacancy", "searched": {"PET-MAD": {"starts": 792, "forms": 268, "paths": 313}, "r²SCAN": {"forms": 9, "paths": 3, "further_tops_looked_at": 10}}, "forms": [{"form": "A", "emptiest_Si_site_before_it_was_emptied": {"height_A": -2.66, "neighbours_A": {"Ni": [2.26, 2.32, 2.32, 2.42], "Si": [2.48, 2.59, 2.67, 2.74, 2.74, 2.74]}, "next_atom_beyond_those_A": 3.74, "Voronoi_volume_A3": 13.6}, "nearest_atom_to_that_site_now_A": 1.63, "host_atoms_well_off_their_sites": 1, "over_the_lowest_form_eV": {"r²SCAN": 0.0}}, {"form": "B", "emptiest_Si_site_before_it_was_emptied": {"height_A": -2.66, "neighbours_A": {"Ni": [2.26, 2.32, 2.32, 2.42], "Si": [2.48, 2.59, 2.67, 2.74, 2.74, 2.74]}, "next_atom_beyond_those_A": 3.74, "Voronoi_volume_A3": 13.6}, "nearest_atom_to_that_site_now_A": 1.62, "host_atoms_well_off_their_sites": 2, "over_the_lowest_form_eV": {"r²SCAN": 0.3}}, {"form": "C", "emptiest_Si_site_before_it_was_emptied": {"height_A": -4.04, "neighbours_A": {"Ni": [2.33, 2.33, 2.33, 2.38], "Si": [2.64, 2.64, 2.64, 2.75, 2.75, 2.75]}, "next_atom_beyond_those_A": 3.73, "Voronoi_volume_A3": 14.2}, "nearest_atom_to_that_site_now_A": 2.43, "over_the_lowest_form_eV": {"r²SCAN": 0.42}}, {"form": "D", "emptiest_Si_site_before_it_was_emptied": {"height_A": -1.05, "neighbours_A": {"Ni": [2.21, 2.37, 2.51], "Ti": [2.43, 2.8], "Si": [2.48, 2.48, 2.71]}, "next_atom_beyond_those_A": 3.17, "Voronoi_volume_A3": 14.3}, "nearest_atom_to_that_site_now_A": 1.7, "host_atoms_well_off_their_sites": 1, "over_the_lowest_form_eV": {"r²SCAN": 0.44}}, {"form": "E", "emptiest_Si_site_before_it_was_emptied": {"height_A": -4.26, "neighbours_A": {"Ni": [2.23, 2.32, 2.33, 2.35], "Si": [2.61, 2.65, 2.65, 2.74, 2.74, 2.79]}, "next_atom_beyond_those_A": 3.72, "Voronoi_volume_A3": 13.8}, "nearest_atom_to_that_site_now_A": 2.24, "over_the_lowest_form_eV": {"r²SCAN": 0.48}}, {"form": "F", "antisites": ["Ni on Si, 2.3 Å from the empty site"], "element_of_the_empty_site": "Ni", "emptiest_Ni_site_before_it_was_emptied": {"height_A": -2.03, "neighbours_A": {"Si": [2.21, 2.23, 2.26, 2.31, 2.32, 2.32, 2.34]}, "next_atom_beyond_those_A": 3.03, "Voronoi_volume_A3": 11.2}, "nearest_atom_to_that_site_now_A": 1.73, "over_the_lowest_form_eV": {"r²SCAN": 0.55}}, {"form": "G", "antisites": ["Ni on Si, 2.3 Å from the empty site"], "element_of_the_empty_site": "Ni", "emptiest_Ni_site_before_it_was_emptied": {"height_A": -2.03, "neighbours_A": {"Si": [2.21, 2.23, 2.26, 2.31, 2.32, 2.32, 2.34]}, "next_atom_beyond_those_A": 3.03, "Voronoi_volume_A3": 11.2}, "nearest_atom_to_that_site_now_A": 1.79, "over_the_lowest_form_eV": {"r²SCAN": 0.59}}, {"form": "H", "antisites": ["Ni on Si, 2.3 Å from the empty site", "Ni on Si, 2.3 Å from the empty site", "Si on Ni, 3.9 Å from the empty site"], "atoms_between_sites": ["Si"], "element_of_the_empty_site": "Ni", "emptiest_Ni_site_before_it_was_emptied": {"height_A": -2.03, "neighbours_A": {"Si": [2.21, 2.23, 2.26, 2.31, 2.32, 2.32, 2.34]}, "next_atom_beyond_those_A": 3.03, "Voronoi_volume_A3": 11.2}, "nearest_atom_to_that_site_now_A": 1.68, "over_the_lowest_form_eV": {"r²SCAN": 0.83}}, {"form": "I", "emptiest_Si_site_before_it_was_emptied": {"height_A": -0.97, "neighbours_A": {"Ni": [2.35, 2.35, 2.35], "Si": [2.48, 2.48, 2.48], "Ti": [2.69, 2.69, 2.69]}, "next_atom_beyond_those_A": 3.66, "Voronoi_volume_A3": 13.8}, "nearest_atom_to_that_site_now_A": 2.33, "over_the_lowest_form_eV": {"r²SCAN": 0.97}}], "main_hops": [{"hop": 1, "between_forms": ["E", "A"], "atoms_that_move_A": [["Si", 2.58], ["Si", 1.47]], "Si_at_the_top": {"height_A": -3.16, "neighbours_A": {"Ni": [2.16, 2.19], "Si": [2.37]}, "next_atom_beyond_those_A": 2.89, "Voronoi_volume_A3": 17.1, "Bader_charge_e": 0.52}, "top_over_its_two_ends_eV": {"r²SCAN": [0.67, 1.15]}, "top_over_the_lowest_form_eV": {"r²SCAN": 1.15}}, {"hop": 2, "between_forms": ["A", "I"], "atoms_that_move_A": [["Si", 2.42], ["Si", 1.57]], "Si_at_the_top": {"height_A": -1.07, "neighbours_A": {"Ni": [2.14, 2.23], "Ti": [2.42]}, "next_atom_beyond_those_A": 2.88, "Voronoi_volume_A3": 17.0, "Bader_charge_e": -0.07}, "top_over_its_two_ends_eV": {"r²SCAN": [1.5, 0.53]}, "top_over_the_lowest_form_eV": {"r²SCAN": 1.5}}, {"hop": 3, "between_forms": ["E", "E"], "atoms_that_move_A": [["Si", 2.51], ["Si", 2.5]], "Si_at_the_top": {"height_A": -4.7, "neighbours_A": {"Ni": [2.19, 2.19]}, "next_atom_beyond_those_A": 2.64, "Voronoi_volume_A3": 16.8, "Bader_charge_e": 0.53}, "top_over_its_two_ends_eV": {"r²SCAN": [1.07, 1.07]}, "top_over_the_lowest_form_eV": {"r²SCAN": 1.55}}], "lowest_route_along_[-101]": {"hops_in_a_repeat": 5, "repeat_A": {"[-101]": 9.52, "[1-21]": 3.3}, "highest_hop": 3, "migration_barrier_eV": {"r²SCAN": 1.55, "PBEsol": 1.36, "RPBE": 1.32}}, "lowest_route_along_[1-21]": {"hops_in_a_repeat": 5, "repeat_A": {"[-101]": 9.52, "[1-21]": 3.3}, "highest_hop": 3, "migration_barrier_eV": {"r²SCAN": 1.55, "PBEsol": 1.36, "RPBE": 1.32}}}], "result": {"in the perfect crystal": {"migration_barrier_eV": {"r²SCAN": 1.38, "PBEsol": 1.25, "RPBE": 1.2}}, "along [-101]": {"migration_barrier_eV": {"r²SCAN": 1.55, "PBEsol": 1.36, "RPBE": 1.32}}, "along [1-21]": {"migration_barrier_eV": {"r²SCAN": 1.55, "PBEsol": 1.36, "RPBE": 1.32}}, "segregation_energy_eV_negative_if_bound": {"r²SCAN": 0.12, "PBEsol": 0.04, "RPBE": -0.05}, "easiest_top_over_the_lowest_state_in_the_perfect_crystal_eV": {"r²SCAN": 1.67, "PBEsol": 1.4, "RPBE": 1.28}, "easiest_direction_less_the_perfect_crystal_eV": {"r²SCAN": 0.17, "PBEsol": 0.11, "RPBE": 0.12}, "agreement": "The methods agree on the sign. In r²SCAN, PBEsol and RPBE the migration barrier is higher along the interface. They span 0.06 eV, or 35% of the largest.", "with_the_segregation_energy_counted": {"about": "That difference plus the segregation energy is the change in the activation energy of the flux that this defect carries, while it's dilute and in equilibrium with the perfect crystal. A strongly bound one soon fills its sites, and then gains less. Another defect may carry more.", "easiest_direction_less_the_perfect_crystal_eV": {"r²SCAN": 0.29, "PBEsol": 0.15, "RPBE": 0.08}, "agreement": "The methods agree on the sign. In r²SCAN, PBEsol and RPBE that flux has a higher activation energy along the interface. They span 0.21 eV, or 72% of the largest."}, "log10_rates": {"about": "The common logarithm of (kT/h) exp(−E/kT), per second, with that migration barrier as E. The prefactor is assumed, and entropies and correlation are left out, so it may be off by a few powers of ten. It's for a defect that is already there.", "at_100_C": {"easiest direction": {"r²SCAN": -8.0, "PBEsol": -5.5, "RPBE": -4.9, "spread": 3.1}, "perfect crystal": {"r²SCAN": -5.7, "PBEsol": -4.0, "RPBE": -3.3, "spread": 2.4}}, "at_400_C": {"easiest direction": {"r²SCAN": 1.5, "PBEsol": 3.0, "RPBE": 3.3, "spread": 1.8}, "perfect crystal": {"r²SCAN": 2.8, "PBEsol": 3.8, "RPBE": 4.2, "spread": 1.4}}}}, "structures": {"of": "the Si vacancy, at the interface, relaxed in r²SCAN", "cell_A": [[9.52, 3.2978, 0.0], [-7.616, 6.5957, 0.0], [0.0, 0.0, 25.4852]], "interface_at_z_A": 12.74, "symbols": "Ni Ni Ni Ni Ni Ni Ni N N N N N N N N N N N N Ti Ti Ti Ti Ti Ti Ti Ti Ti Ti Ti Ti Si Si Si Si Si Si Si Si Si Si Si Si Si Si Ni Ni Ni Ni Ni Ni Ni Ni Ni Ni Ni Ni Ni Ni Ni Ni Ni Ni Ni Ni Ni Ni Ni Ni Ni Ni Ni Ni Ti Ti Ti Ti Ti Ti Ti Ti Ti Ti Ti Ti N N N N N N N N N N N N Ti Ti Ti Ti Ti Ti Ti Ti Ti Ti Ti Ti N N N N N N N N N N N N Ti Ti Ti Ti Ti Ti Ti Ti Ti Ti Ti Ti Si Si Si Si Si Si Si Si Si Si Si Si Si Si Si Si Si Si Si Si Si Si Si Si Si Si Si Si Si Si Si Si Si Si Si Si Si Si Si Si Si Si Si Si Si Si Si Si Si Si Si Si Si Si Si", "lowest_form_A": [[-0.62, 7.78, 24.16], [5.04, 4.51, 23.9], [3.16, 7.72, 24.16], [-0.69, 1.12, 23.9], [-2.49, 4.45, 23.9], [3.16, 1.16, 23.7], [1.22, 4.47, 24.16], [-0.64, 4.45, 20.0], [3.16, 1.16, 19.83], [2.24, 3.92, 19.96], [1.26, 6.66, 20.04], [-1.6, 7.17, 19.96], [5.09, 3.35, 19.92], [4.12, 6.12, 20.0], [7.91, 2.81, 20.0], [-2.55, 2.26, 19.97], [-3.52, 4.99, 19.92], [-6.39, 5.58, 19.96], [0.3, 1.74, 19.92], [-0.97, 2.77, 21.22], [-4.78, 6.15, 20.97], [1.93, 2.24, 20.97], [0.98, 4.98, 21.21], [-1.94, 5.49, 21.11], [4.71, 1.68, 20.97], [3.86, 4.47, 21.11], [-0.06, 7.73, 21.21], [6.62, 3.93, 21.22], [-3.79, 3.37, 21.22], [2.85, 7.26, 21.21], [-0.06, 0.11, 21.11], [1.29, 8.69, 23.22], [-2.55, 2.26, 23.27], [-4.46, 5.4, 23.24], [1.12, 2.34, 23.24], [-0.52, 5.67, 23.22], [5.2, 2.33, 23.24], [3.0, 5.61, 23.22], [6.96, 3.38, 24.75], [5.09, 6.66, 24.75], [-6.36, 6.67, 24.65], [-0.66, 3.34, 24.75], [-2.57, 6.65, 24.65], [3.17, 3.35, 24.65], [1.26, 6.66, 24.87], [1.3, 6.68, 1.72], [7.0, 3.41, 1.62], [5.14, 6.67, 1.61], [-6.31, 6.72, 1.58], [-0.63, 3.35, 1.61], [-2.55, 6.66, 1.57], [3.24, 3.35, 1.57], [3.26, 5.58, 4.73], [1.35, 8.92, 4.72], [-2.46, 2.32, 4.78], [-4.39, 5.59, 4.73], [1.36, 2.33, 4.71], [-0.57, 5.59, 4.71], [5.18, 2.27, 4.71], [5.18, 4.47, 7.77], [3.27, 7.79, 7.86], [-0.48, 1.23, 7.8], [-2.39, 4.57, 7.85], [3.3, 1.21, 7.79], [1.38, 4.54, 7.86], [-0.48, 7.79, 7.86], [7.22, 3.51, 10.83], [5.3, 6.71, 10.68], [-6.12, 6.55, 11.34], [-0.51, 3.56, 11.06], [-2.34, 6.87, 11.13], [3.36, 3.56, 11.02], [1.45, 6.73, 11.04], [-4.81, 6.15, 13.87], [-0.98, 2.81, 13.79], [-1.95, 5.56, 13.76], [4.73, 1.67, 13.86], [1.84, 2.23, 13.66], [0.92, 5.02, 13.7], [-0.02, 7.71, 13.7], [3.78, 4.41, 13.8], [2.77, 7.22, 13.73], [-0.02, 0.06, 13.88], [6.67, 3.87, 13.72], [-3.88, 3.36, 13.69], [-3.2, 6.62, 14.98], [0.61, 3.37, 14.91], [-0.34, 6.08, 14.95], [6.34, 2.24, 14.95], [3.44, 2.78, 14.94], [2.51, 5.56, 14.92], [1.53, 8.28, 14.98], [5.38, 4.99, 14.89], [-5.14, 4.45, 14.92], [1.55, 0.64, 14.99], [-1.3, 1.16, 14.97], [-2.28, 3.9, 14.91], [-3.52, 4.98, 16.17], [0.29, 1.72, 16.18], [-0.66, 4.44, 16.16], [-1.61, 7.19, 16.18], [3.14, 1.17, 16.18], [2.19, 3.91, 16.14], [1.25, 6.64, 16.18], [5.06, 3.36, 16.17], [4.1, 6.11, 16.15], [-6.38, 5.54, 16.19], [7.89, 2.8, 16.19], [-2.58, 2.26, 16.16], [-1.91, 5.53, 17.44], [1.87, 2.28, 17.43], [0.93, 5.01, 17.45], [-0.02, 7.74, 17.46], [4.76, 1.71, 17.43], [3.79, 4.47, 17.43], [2.82, 7.2, 17.45], [6.64, 3.91, 17.45], [-3.84, 3.35, 17.45], [-4.79, 6.09, 17.44], [-0.04, 0.06, 17.45], [-0.99, 2.81, 17.45], [-2.24, 3.91, 18.74], [1.55, 0.6, 18.68], [0.6, 3.38, 18.73], [-0.32, 6.1, 18.76], [-3.18, 6.64, 18.68], [3.48, 2.82, 18.67], [2.52, 5.56, 18.76], [6.36, 2.26, 18.73], [5.37, 5.01, 18.74], [-5.11, 4.43, 18.73], [1.56, 8.29, 18.77], [-1.29, 1.16, 18.74], [3.19, 7.77, 0.91], [-0.61, 1.17, 0.77], [-2.51, 4.47, 0.77], [3.2, 1.18, 0.66], [1.3, 4.48, 0.92], [-0.6, 7.77, 0.92], [5.1, 4.48, 0.77], [1.31, 8.9, 2.39], [-2.5, 2.29, 2.43], [-4.42, 5.58, 2.39], [1.32, 2.3, 2.37], [-0.62, 5.57, 2.39], [5.12, 2.26, 2.37], [3.23, 5.56, 2.39], [5.16, 6.69, 3.96], [-6.27, 6.72, 3.94], [-0.57, 3.39, 3.95], [-2.49, 6.68, 3.92], [3.27, 3.38, 3.93], [1.34, 6.7, 4.01], [7.06, 3.42, 3.96], [3.24, 7.79, 5.54], [-0.52, 1.22, 5.52], [-2.46, 4.53, 5.54], [3.26, 1.2, 5.52], [1.34, 4.51, 5.54], [-0.53, 7.79, 5.54], [5.16, 4.47, 5.49], [-2.39, 2.32, 7.11], [-4.36, 5.64, 7.11], [1.4, 2.32, 7.11], [-0.52, 5.61, 7.08], [5.2, 2.28, 7.08], [3.28, 5.58, 7.09], [1.42, 8.94, 7.11], [5.22, 6.7, 8.47], [-6.19, 6.8, 8.87], [-0.46, 3.35, 8.75], [-2.48, 6.8, 8.75], [3.27, 3.34, 8.73], [1.41, 6.7, 8.7], [7.16, 3.46, 8.58], [-2.32, 4.62, 10.15], [3.26, 1.33, 11.66], [1.43, 4.49, 10.26], [-0.47, 7.88, 10.18], [5.25, 4.52, 10.07], [3.34, 7.85, 10.2], [-2.5, 2.36, 11.69], [-4.07, 5.38, 11.69], [-0.26, 1.4, 11.65], [-0.47, 5.73, 11.66], [5.38, 2.64, 11.7], [3.46, 5.73, 11.67], [1.34, 8.88, 11.68]], "top_of_the_easiest_route_A": [[-0.62, 7.78, 24.16], [5.04, 4.51, 23.9], [3.16, 7.72, 24.16], [-0.69, 1.12, 23.9], [-2.49, 4.45, 23.9], [3.16, 1.16, 23.7], [1.22, 4.47, 24.16], [-0.64, 4.45, 20.0], [3.16, 1.16, 19.83], [2.24, 3.92, 19.96], [1.26, 6.66, 20.04], [-1.6, 7.17, 19.96], [5.09, 3.35, 19.92], [4.12, 6.12, 20.0], [7.91, 2.81, 20.0], [-2.55, 2.26, 19.97], [-3.52, 4.99, 19.92], [-6.39, 5.58, 19.96], [0.3, 1.74, 19.92], [-0.97, 2.77, 21.22], [-4.78, 6.15, 20.97], [1.93, 2.24, 20.97], [0.98, 4.98, 21.21], [-1.94, 5.49, 21.11], [4.71, 1.68, 20.97], [3.86, 4.47, 21.11], [-0.06, 7.73, 21.21], [6.62, 3.93, 21.22], [-3.79, 3.37, 21.22], [2.85, 7.26, 21.21], [-0.06, 0.11, 21.11], [1.29, 8.69, 23.22], [-2.55, 2.26, 23.27], [-4.46, 5.4, 23.24], [1.12, 2.34, 23.24], [-0.52, 5.67, 23.22], [5.2, 2.33, 23.24], [3.0, 5.61, 23.22], [6.96, 3.38, 24.75], [5.09, 6.66, 24.75], [-6.36, 6.67, 24.65], [-0.66, 3.34, 24.75], [-2.57, 6.65, 24.65], [3.17, 3.35, 24.65], [1.26, 6.66, 24.87], [1.24, 6.64, 1.71], [6.95, 3.37, 1.6], [5.08, 6.65, 1.6], [-6.36, 6.69, 1.57], [-0.67, 3.32, 1.6], [-2.6, 6.62, 1.57], [3.19, 3.33, 1.55], [3.15, 5.54, 4.69], [1.24, 8.86, 4.69], [-2.57, 2.23, 4.68], [-4.51, 5.54, 4.72], [1.28, 2.29, 4.69], [-0.7, 5.52, 4.71], [5.07, 2.21, 4.69], [4.82, 4.34, 7.81], [3.1, 7.71, 7.83], [-0.46, 1.09, 7.77], [-2.62, 4.42, 7.86], [3.15, 1.08, 7.8], [1.24, 4.46, 7.83], [-0.66, 7.61, 7.8], [6.93, 3.55, 10.51], [5.01, 6.6, 10.78], [-6.39, 6.54, 11.15], [-0.72, 3.39, 10.76], [-2.5, 6.74, 11.12], [2.99, 3.39, 11.17], [1.2, 6.72, 11.07], [-4.8, 6.15, 13.9], [-0.94, 2.85, 13.7], [-1.94, 5.58, 13.82], [4.74, 1.68, 13.85], [1.94, 2.28, 13.89], [0.98, 5.04, 13.69], [0.0, 7.71, 13.71], [3.8, 4.43, 13.81], [2.81, 7.22, 13.71], [0.01, 0.08, 13.81], [6.68, 3.86, 13.68], [-3.87, 3.37, 13.72], [-3.2, 6.64, 15.01], [0.62, 3.39, 14.94], [-0.32, 6.09, 14.95], [6.36, 2.24, 14.94], [3.52, 2.82, 15.01], [2.54, 5.58, 14.95], [1.56, 8.3, 14.94], [5.4, 5.0, 14.89], [-5.12, 4.45, 14.95], [1.55, 0.65, 15.02], [-1.28, 1.18, 14.9], [-2.25, 3.9, 14.9], [-3.5, 4.99, 16.18], [0.28, 1.72, 16.18], [-0.64, 4.45, 16.16], [-1.59, 7.2, 16.19], [3.16, 1.17, 16.21], [2.21, 3.93, 16.19], [1.26, 6.66, 16.18], [5.09, 3.38, 16.18], [4.12, 6.12, 16.16], [-6.38, 5.55, 16.19], [7.92, 2.81, 16.16], [-2.55, 2.26, 16.13], [-1.9, 5.54, 17.45], [1.88, 2.28, 17.45], [0.94, 5.02, 17.46], [-0.0, 7.75, 17.46], [4.77, 1.72, 17.44], [3.81, 4.48, 17.45], [2.83, 7.2, 17.46], [6.66, 3.92, 17.45], [-3.82, 3.35, 17.45], [-4.78, 6.09, 17.45], [-0.04, 0.06, 17.45], [-0.98, 2.81, 17.45], [-2.23, 3.91, 18.74], [1.56, 0.61, 18.68], [0.61, 3.39, 18.73], [-0.32, 6.11, 18.76], [-3.17, 6.64, 18.68], [3.48, 2.83, 18.68], [2.52, 5.57, 18.76], [6.36, 2.26, 18.73], [5.38, 5.01, 18.74], [-5.11, 4.43, 18.73], [1.57, 8.3, 18.76], [-1.29, 1.16, 18.74], [3.14, 7.75, 0.91], [-0.66, 1.14, 0.77], [-2.55, 4.45, 0.77], [3.16, 1.15, 0.66], [1.25, 4.46, 0.91], [-0.66, 7.74, 0.91], [5.06, 4.46, 0.77], [1.25, 8.87, 2.38], [-2.56, 2.25, 2.4], [-4.49, 5.55, 2.39], [1.27, 2.27, 2.37], [-0.68, 5.53, 2.39], [5.06, 2.23, 2.37], [3.17, 5.54, 2.38], [5.07, 6.64, 3.95], [-6.38, 6.68, 3.94], [-0.68, 3.32, 3.95], [-2.6, 6.6, 3.94], [3.2, 3.34, 3.92], [1.22, 6.64, 4.0], [6.95, 3.36, 3.96], [3.11, 7.74, 5.52], [-0.67, 1.17, 5.52], [-2.6, 4.38, 5.55], [3.16, 1.14, 5.52], [1.23, 4.46, 5.51], [-0.65, 7.74, 5.52], [5.08, 4.42, 5.54], [-4.51, 3.29, 8.52], [-4.5, 5.5, 7.07], [1.32, 2.25, 7.03], [-0.72, 5.48, 7.05], [5.07, 2.19, 7.09], [3.09, 5.54, 7.02], [1.2, 8.83, 7.08], [-6.26, 6.61, 8.75], [-0.67, 3.31, 8.49], [-2.62, 6.68, 8.73], [3.05, 3.18, 8.78], [1.22, 6.65, 8.68], [6.93, 4.84, 8.04], [-0.58, 1.14, 10.06], [-2.59, 4.52, 10.14], [3.13, 1.16, 11.77], [1.21, 4.49, 10.18], [-0.68, 7.83, 10.1], [4.87, 4.44, 10.09], [3.1, 7.76, 10.17], [-2.58, 2.29, 11.64], [-4.32, 5.3, 11.69], [0.87, 2.2, 11.72], [-0.66, 5.53, 11.65], [5.25, 2.56, 11.61], [3.12, 5.61, 11.67], [1.01, 9.0, 11.64]]}, "run_times": ["search for forms and paths on the learned potential PET-MAD (188 atoms): 14,431 s on 16 vCPUs (AMD EPYC).", "r²SCAN relaxations of forms, paths and saddles in the DFT code, 22 runs (95 to 188 atoms): 181 to 4,044 s each on 8 vCPUs (AMD EPYC, Intel Xeon).", "search for forms and paths on the learned potential PET-MAD, 8 runs (95 to 188 atoms): 2 to 3,303 s each on 8 vCPUs (AMD EPYC, Intel Xeon).", "r²SCAN single point, with a search for lower electronic states, in the DFT code, 13 runs (188 to 189 atoms): 55 to 63 s each on one H200.", "PBEsol stresses of the perfect crystal, for its lattice, in the DFT code (3 atoms): 6 s on 16 vCPUs (AMD EPYC).", "PBEsol single point, with a search for lower electronic states, in the DFT code, 4 runs (188 to 189 atoms): 26 to 30 s each on one H200.", "RPBE stresses of the perfect crystal, for its lattice, in the DFT code (3 atoms): 6 s on 16 vCPUs (AMD EPYC).", "RPBE single point, with a search for lower electronic states, in the DFT code, 4 runs (188 to 189 atoms): 29 to 34 s each on one H200.", "r²SCAN single point, with a search for lower electronic states, in the DFT code, 10 runs (95 to 96 atoms): 385 to 667 s each on 8 vCPUs (AMD EPYC).", "PBEsol single point, with a search for lower electronic states, in the DFT code, 3 runs (95 to 96 atoms): 204 to 255 s each on 8 vCPUs (AMD EPYC).", "RPBE single point, with a search for lower electronic states, in the DFT code, 3 runs (95 to 96 atoms): 216 to 290 s each on 8 vCPUs (AMD EPYC)."]}